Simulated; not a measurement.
{"series": "Adsorption of SiMe3Cl on TiN(111), beyond DFT", "what_changes": "how the surface is ended", "about": "These values are gathered from the members' own records, and the series may have further members that aren't given here. A pair of members is compared in the methods that have both. The methods disagree on it if two put it in opposite orders, each by more than any stated margin, and it's otherwise too close to tell if one is within that margin. Signs are counted likewise. A percentage is null where the mean size is within the margin. Agreement between methods doesn't show that they're right.", "quantities": [{"quantity": "adsorption energy, in eV", "methods_and_checks": ["Plane-wave PAW DFT, with one adsorbate in a periodic slab's cell. A learned potential proposed the poses, r²SCAN+rVV10 relaxed the best, and the other functionals took its lowest structure, which they relaxed again on metals and left as it was elsewhere, so another form may be lower in them. Each value is for the lowest structure found in which the adsorbate stays whole, counted from the clean slab and the free adsorbate, and is negative for binding. A member that reacted in every start, or in effect in its lowest structure, is missing. Reactions weren't searched for and no barrier was calculated, so a member with no remark on a lower product may be only metastable too. Members can also differ in their cell, as each one's coverage shows, and unlike surfaces in their slab's thickness and in how fully they're ended. The methods beyond DFT are single points on r²SCAN+rVV10's structures. The RPA takes the whole slab and PBEsol's orbitals, and rSE adds renormalised single excitations. A CCSD(T)-corrected value is RPA+rSE's on the slab, or failing that r²SCAN+rVV10's, plus CCSD(T)'s difference from it on a capped cluster."], "members": [{"member": "TiN(111), with a full layer of NH in the places of the next N", "note": "1.1 per nm²; no bond to the surface; in r²SCAN+rVV10 its class is unchecked against measurements; in RPA its class is unchecked against measurements", "RPA": -0.38, "r²SCAN+rVV10": -0.48, "rev-vdW-DF2": -0.42, "vdW-DF2": -0.44}, {"member": "TiN(111), with a full layer of O in the places of the next N", "note": "1.1 per nm²; no bond to the surface; in r²SCAN+rVV10 its class is unchecked against measurements; in RPA its class is unchecked against measurements", "RPA": -0.33, "r²SCAN+rVV10": -0.4, "rev-vdW-DF2": -0.35, "vdW-DF2": -0.39}, {"member": "TiN(111), with a full layer of O in the places of the next N, and H on one O in three", "note": "1.1 per nm²; hydrogen-bonded; in r²SCAN+rVV10 its class is unchecked against measurements; in RPA its class is unchecked against measurements", "RPA": -0.5, "r²SCAN+rVV10": -0.61, "rev-vdW-DF2": -0.56, "vdW-DF2": -0.57}], "agreement": {"margin": 0.05, "all methods": {"on_each_member's_sign": {"agree": 3, "disagree": 0}, "on_each_pair's_order": {"agree": 2, "disagree": 0, "too_close_to_tell": 1}}, "r²SCAN+rVV10 against RPA": {"on_each_member's_sign": {"agree": 3, "disagree": 0}, "on_each_pair's_order": {"agree": 2, "disagree": 0, "too_close_to_tell": 1}, "mean_difference": -0.0933, "mean_absolute_difference_as_percent_of_the_mean_size": 23.1, "mean_absolute_difference_in_changes_between_members_as_percent_of_their_mean_size": 23.5}, "rev-vdW-DF2 against RPA": {"on_each_member's_sign": {"agree": 3, "disagree": 0}, "on_each_pair's_order": {"agree": 2, "disagree": 0, "too_close_to_tell": 1}, "mean_difference": -0.04, "mean_absolute_difference_as_percent_of_the_mean_size": 9.9, "mean_absolute_difference_in_changes_between_members_as_percent_of_their_mean_size": 23.5}, "vdW-DF2 against RPA": {"on_each_member's_sign": {"agree": 3, "disagree": 0}, "on_each_pair's_order": {"agree": 2, "disagree": 0, "too_close_to_tell": 1}, "mean_difference": -0.0633, "mean_absolute_difference_as_percent_of_the_mean_size": 15.7, "mean_absolute_difference_in_changes_between_members_as_percent_of_their_mean_size": 5.9}}}]}